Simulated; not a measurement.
{"material": "Fm-3m Au(110) on Pnma Bi₂S₃(100)", "family": "metals on semiconductors and insulators", "design": {"substrate": "Bi2S3", "film": "Au", "fit": 1}, "method": "One abrupt interface between two stoichiometric slabs in vacuum, at 0 K, with the film strained to the substrate. Indices are on the axes of each space group's standard setting. Each crystal was relaxed beforehand in r²SCAN+rVV10 in VASP. The learned potential PET-MAD ranked its faces and endings, and with D3 chose the arrangement, and but for magnetic metals and some other magnets set the film's thinning and inner displacements and each slab's far face, which DFT holds as they are. r²SCAN+rVV10 in our DFT code (PAW, 480 eV, dipole correction) relaxed up to 6 Å on each side of the interface, and the same atoms of each slab alone, for up to three pairs of endings. The values are those of the pair with the highest work of separation less the cost of its two cuts, which is the potential's less what the bare slabs gain in DFT. Band edges are those of the unstrained bulk crystals in HSE06, plus any spin–orbit shift, lined up by the atoms' potentials in each slab's middle, and followed to the interface along any field there. The spin–orbit shifts of Bi₂S₃ are HSE06's own, on that build. They're how far the whole zone's edges move, against the mean potential, when the coupling is turned on.", "check_against_measurements": {"summary": "The barriers were compared with published measurements on 249 pairs, whatever face was measured and with a pair's two barriers related by its measured gap, and were 0.45 eV off for electrons and 0.53 for holes (root mean square), with the largest misses on wide gaps. Their differences between two substrates under one metal beat predicting none, though for electrons only narrowly without the gaps of over 5 eV, but those between two metals on one substrate didn't: they were 0.44 eV off against 0.38, though 70% of those measured at 0.2 eV or more had the right sign. The works were compared with those of 62 pairs, mostly from liquid drops on ceramics or glass and then raised by 28% (the median by which the solid metals' calculated surface energies exceed their liquids' measured surface tensions), and were 0.76 J/m² too high on average, most of all on nitrides, SiC and diamond, and their differences were worse than predicting none (1.04 against 0.54 J/m²). The dipole is unchecked. Where two metals' barriers were calculated to differ by 0.65 eV or more, the measured difference was typically a third of that, so a ranking of metals is the calculation's, and may not hold in real contacts. The 25 electron barriers that were calculated at 0.6 eV or less, with 1.5 eV or more for holes, were 0.5 eV too low on average. About a fifth of the library was added after this comparison: most of its magnets, ordered alloys and semimetals, every crystal of over 24 atoms, and those with Pr, Nd or a noble gas. Eleven electron barriers with those metals, seven of them Cr's, were then 0.77 eV off, or 0.43 without Cr on BN, which was 2.2 eV too low. Three more were stopped unfinished.", "properties": {"electron barrier": {"bar": "missed, with an error in a change of substrate of 0.63 eV, against a bar of 0.40 and 1.31 for predicting no change", "least_change_taken_as_resolved": "0.65 eV"}, "hole barrier": {"bar": "missed, with an error in a change of substrate of 0.80 eV, against a bar of 0.40 and 1.71 for predicting no change", "least_change_taken_as_resolved": "0.8 eV"}}, "failed": {"a barrier's change between two metals on one substrate": "an error of 0.44 eV, against a bar of 0.40 and 0.38 for predicting no change", "work of separation": "an error in a change of 1.04 J/m², against a bar of 0.45 and 0.54 for predicting no change"}}, "known_limit": "Against measurements of liquid metals on crystals with a gap, this method's works of separation did worse than predicting no change. They are those of ideal, clean faces, and can be many times the measured ones, above all on diamond, SiC and nitrides.", "warnings": ["Nothing tests how far the two crystals would react in time, or whether this interface could be grown. Other faces, endings or oxygen contents can give very different values."], "caution": "Some of these results are doubtful; see the notes after them.", "substrate": {"formula": "Bi2S3", "space_group": "Pnma", "lattice_lengths_A": [11.379, 3.986, 11.102], "face": "(100)", "cells_in_the_ending": 1, "outer_planes_before_relaxing": "S, Bi at 0.6 Å, S at 1.0 Å, S at 1.9 Å", "on_the_relaxed_bare_face": "each element's outermost atom lies at a depth of 0.0 Å for S and 0.8 Å for Bi", "hse06_gap_eV": 1.47, "r2scan_rvv10_gap_without_spin_orbit_coupling_eV": 1.64, "spin_orbit_coupling_included": true, "bare_ionisation_energy_eV": 6.13, "bare_electron_affinity_eV": 4.66}, "film": {"formula": "Au", "space_group": "Fm-3m", "lattice_lengths_A": [4.112, 4.112, 4.112], "face": "(110)", "cells_in_the_ending": 1, "outer_planes_before_relaxing": "Au, Au at 1.5 Å, Au at 2.9 Å", "note": "The lattice lengths are the unstrained crystal's, and the bare levels the strained film's.", "bare_work_function_eV": 5.15}, "fit": "4 cells of Au(110) on 1 of Bi₂S₃(100), with [001] along [010], in 44.3 Å² and 72 atoms; the film is strained by −3.0% and −4.5% in the plane and +6.3% along its normal", "values": {"electron_barrier_eV": null, "hole_barrier_eV": null, "work_of_separation_J_per_m2": 0.78, "shortest_distance_across_A": 2.48, "interface_dipole_eV": null}, "standard_errors": {"electron_barrier_eV": null, "hole_barrier_eV": null, "interface_dipole_eV": null}, "definitions": {"electron_barrier_eV": "The substrate's conduction edge less the Fermi level.", "hole_barrier_eV": "The Fermi level less the substrate's valence edge.", "work_of_separation_J_per_m2": "The energy to part the interface into two relaxed slabs, with the film still strained.", "shortest_distance_across_A": "The shortest distance between an atom of the substrate and one of the film.", "interface_dipole_eV": "How far joining raises the film's levels against the substrate's, from where a common vacuum level puts them.", "standard_errors": "Rough allowances for tied endings, a field in a slab, charge in r²SCAN's bands or a semimetal's gap on the k-mesh. They aren't statistical, and leave out the method's own error."}, "search": ["the learned potential PET-MAD, with D3's dispersion, relaxed 32 placings, and has a work of separation of 0.84 J/m² for this one", "Bi₂S₃ ends, before relaxing and in one cell of its face, in S, Bi at 0.6 Å, S at 1.0 Å, S at 1.9 Å"], "other_endings": [], "bonding": "shortest distance across 2.48 Å (Au–S, the film's atom first); contacts within 1.17 times their covalent radii and 0.7 Å of both atoms' shortest: Au–S 4.5 per nm² at 2.48–2.51 Å, Au–Bi 2.3 per nm² at 2.81 Å", "structure": {"cell_A": [[3.986, 0.0, 0.0], [0.0, 11.102, 0.0], [0.0, 0.0, 48.0]], "symbols": "S Bi S S Bi Bi S S Bi S S Bi S S Bi Bi S S Bi S S Bi S S Bi Bi S S Bi S S Bi S S Bi Bi S S Bi S Au Au Au Au Au Au Au Au Au Au Au Au Au Au Au Au Au Au Au Au Au Au Au Au Au Au Au Au Au Au Au Au", "substrate_atoms": 40, "positions_from_the_learned_potential_A": [[0.99, 2.11, 6.68], [2.98, 0.49, 7.44], [2.98, 5.05, 7.64], [0.99, 9.66, 8.66], [0.99, 3.84, 8.85], [2.98, 7.55, 9.43], [2.98, 1.47, 9.78], [0.99, 6.19, 10.61], [0.99, 10.81, 11.01], [2.98, 9.01, 11.66], [1.0, 3.41, 12.47], [2.99, 5.19, 13.08], [2.99, 0.63, 13.52], [1.0, 6.98, 14.35], [1.0, 1.94, 14.74], [2.99, 9.17, 15.07], [2.99, 4.12, 15.47], [1.0, 10.47, 16.3], [1.0, 5.91, 16.73], [2.99, 7.69, 17.35], [1.0, 2.14, 18.16], [2.99, 0.36, 18.77], [2.99, 4.92, 19.21], [1.0, 9.67, 20.04], [1.0, 3.62, 20.43], [2.99, 7.49, 20.76], [2.99, 1.43, 21.16], [1.0, 6.18, 21.99], [1.0, 10.74, 22.42], [2.99, 8.96, 23.04], [1.04, 3.48, 23.9], [3.06, 5.35, 24.42], [3.03, 0.65, 24.98], [1.04, 7.09, 25.66], [1.05, 2.01, 26.12], [3.01, 9.27, 26.55], [3.02, 4.14, 26.82], [1.06, 10.54, 27.89], [1.05, 5.76, 28.03], [3.02, 7.57, 28.67], [3.57, 9.17, 41.32], [1.57, 7.78, 39.89], [3.57, 9.17, 38.27], [1.57, 7.78, 36.73], [3.57, 9.19, 35.15], [1.58, 7.8, 33.63], [3.57, 9.21, 32.0], [1.55, 7.8, 30.65], [3.57, 0.84, 41.32], [1.57, 10.56, 39.89], [3.57, 0.85, 38.27], [1.57, 10.56, 36.73], [3.56, 0.83, 35.13], [1.57, 10.58, 33.5], [3.53, 0.83, 31.88], [1.56, 10.59, 30.31], [3.57, 3.62, 41.32], [1.57, 2.23, 39.89], [3.57, 3.62, 38.27], [1.57, 2.23, 36.73], [3.57, 3.61, 35.17], [1.56, 2.22, 33.6], [3.56, 3.58, 32.04], [1.55, 2.26, 30.48], [3.57, 6.39, 41.32], [1.57, 5.01, 39.89], [3.57, 6.4, 38.27], [1.57, 5.01, 36.73], [3.57, 6.41, 35.19], [1.59, 5.0, 33.67], [3.59, 6.4, 32.13], [1.59, 4.97, 30.69]], "relaxed_positions_A": [[0.99, 2.11, 6.68], [2.98, 0.49, 7.44], [2.98, 5.05, 7.64], [0.99, 9.66, 8.66], [0.99, 3.84, 8.85], [2.98, 7.55, 9.43], [2.98, 1.47, 9.78], [0.99, 6.19, 10.61], [0.99, 10.81, 11.01], [2.98, 9.01, 11.66], [1.0, 3.41, 12.47], [2.99, 5.19, 13.08], [2.99, 0.63, 13.52], [1.0, 6.98, 14.35], [1.0, 1.94, 14.74], [2.99, 9.17, 15.07], [2.99, 4.12, 15.47], [1.0, 10.47, 16.3], [1.0, 5.91, 16.73], [2.99, 7.69, 17.35], [1.0, 2.14, 18.16], [2.99, 0.36, 18.77], [2.99, 4.92, 19.21], [1.0, 9.67, 20.04], [1.0, 3.62, 20.43], [2.99, 7.49, 20.76], [2.99, 1.43, 21.16], [1.0, 6.18, 21.99], [1.0, 10.74, 22.42], [2.99, 8.96, 23.04], [1.05, 3.46, 23.89], [3.05, 5.34, 24.47], [3.05, 0.63, 24.94], [1.05, 7.06, 25.64], [1.06, 1.99, 26.08], [3.03, 9.24, 26.59], [3.04, 4.11, 26.85], [1.07, 10.53, 27.89], [1.09, 5.76, 28.07], [3.05, 7.58, 28.7], [3.56, 9.17, 41.29], [1.56, 7.78, 39.86], [3.55, 9.17, 38.24], [1.56, 7.79, 36.7], [3.55, 9.2, 35.15], [1.56, 7.81, 33.65], [3.55, 9.21, 32.02], [1.53, 7.81, 30.68], [3.56, 0.84, 41.29], [1.56, 10.56, 39.86], [3.55, 0.85, 38.24], [1.56, 10.56, 36.7], [3.55, 0.83, 35.11], [1.55, 10.58, 33.5], [3.52, 0.83, 31.88], [1.54, 10.6, 30.33], [3.56, 3.62, 41.29], [1.56, 2.23, 39.86], [3.55, 3.62, 38.24], [1.56, 2.24, 36.7], [3.56, 3.61, 35.15], [1.55, 2.21, 33.61], [3.54, 3.57, 32.08], [1.54, 2.26, 30.49], [3.56, 6.39, 41.29], [1.56, 5.01, 39.86], [3.55, 6.4, 38.24], [1.56, 5.01, 36.7], [3.55, 6.41, 35.19], [1.57, 5.0, 33.67], [3.57, 6.4, 32.15], [1.56, 4.96, 30.72]], "largest_force_eV_per_A": 0.018}, "notes_on_the_results": {"warnings": ["The comparison with measurements had no search of the whole zone, and took every spin–orbit shift from r²SCAN, so it doesn't test how the edges of Bi₂S₃ are found here."], "why_null": "Values of electron_barrier_eV, hole_barrier_eV and interface_dipole_eV that aren't known to be sound are left out."}, "run_times": ["structure search with the learned potential PET-MAD and D3 (72 atoms): 143 s on 16 vCPUs (AMD EPYC).", "r²SCAN+rVV10 potentials and edges of a bulk crystal in our DFT code (20 atoms): 10 s on 16 vCPUs (Intel Xeon).", "HSE06 band edges of a bulk crystal in our DFT code (20 atoms): 10 s on 60 vCPUs (AMD EPYC).", "r²SCAN+rVV10 relaxation of a slab in our DFT code, 3 runs (32 to 72 atoms): 26 to 134 s each on 16 vCPUs (AMD EPYC, Intel Xeon).", "r²SCAN+rVV10 single point of a slab in our DFT code, 3 runs (32 to 72 atoms): 26 to 213 s each on 16 vCPUs (AMD EPYC).", "HSE06 band edges of Bi₂S₃, at listed points and over the zone, in our DFT code (20 atoms): 26 s on 16 vCPUs (AMD EPYC).", "HSE06 band edges of Bi₂S₃ over the zone, without and with spin–orbit coupling, each started from r²SCAN, in our DFT code (20 atoms): 191 s on 16 vCPUs (Intel Xeon)."]}